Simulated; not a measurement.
{"material": "P4₁2₁2 SiO₂(001) on Fd-3m MgIn₂S₄(100)", "family": "junctions of semiconductors and insulators", "design": {"substrate": "MgIn2S4", "film": "SiO2 P4_12_12", "fit": 1}, "method": "One abrupt interface between two stoichiometric slabs in vacuum, at 0 K, with the film strained to the substrate. Indices are on the axes of each space group's standard setting. Each crystal was relaxed beforehand in r²SCAN+rVV10 in VASP. The learned potential PET-MAD ranked its faces and endings, and with D3 chose the arrangement, and but for magnetic metals and some other magnets set the film's thinning and inner displacements and each slab's far face, which DFT holds as they are. r²SCAN+rVV10 in our DFT code (PAW, 480 eV, dipole correction) relaxed up to 6 Å on each side of the interface, and the same atoms of each slab alone, for up to three pairs of endings. The values are those of the pair with the highest work of separation less the cost of its two cuts, which is the potential's less what the bare slabs gain in DFT. That pair's bare film is then compared, by its shape, with a table, made once beforehand, of the substrates that this library's calculations relaxed for the same cut of its face. Here the most like of them lies clearly above the lowest in a cell that tiles this one, of those with no more paired anions. So the film is also started from that lowest slab, strained to fit, and relaxed and run in the same way as the search's. It ends 0.38 J/m² lower, so the work of separation, the film's bare levels and the dipole are that film's. The field that carries the film's band edges to the interface in the joined cell is still fitted with the search's own film. Band edges are those of the unstrained bulk crystals in HSE06, plus any spin–orbit shift, lined up by the atoms' potentials in each slab's middle, and followed to the interface along any field there. The spin–orbit shifts of MgIn₂S₄ are from r²SCAN in VASP.", "check_against_measurements": {"summary": "The valence offsets were compared with published measurements on 103 pairs, whatever face was measured, and the conduction offsets on 40, many of them derived from measured gaps. They were 0.91 and 0.93 eV off (root mean square). Half of the valence offsets were within 0.38 eV, but 19 missed by over 1 eV, and the worst by 3.9 eV. Sorted afterwards, those with a face that is said to be made neutral by a partly filled plane, or with a warning of a field, did no better than predicting no change, and those with a gap of over 6 eV were about 1.2 eV off. The work and the dipole are unchecked. About a fifth of the library was added after this comparison: most of its magnets, ordered alloys and semimetals, every crystal of over 24 atoms, and those with Pr, Nd or a noble gas.", "properties": {"valence offset": {"bar": "missed, with a mean error in a change of 0.92 eV, against a bar of 0.35 and 1.76 for predicting no change", "least_change_taken_as_resolved": "0.95 eV"}, "conduction offset": {"bar": "missed, with a mean error in a change of 0.70 eV, against a bar of 0.35 and 1.42 for predicting no change", "least_change_taken_as_resolved": "0.95 eV"}}}, "known_limit": "Our DFT code often warns that a k-mesh, which is shifted off Γ, lacks the crystal's symmetry. For 107 bulk crystals with that warning, the HSE06 gaps were within 0.1 eV of VASP's. Its effect on the slabs is untested.", "warnings": ["Nothing tests how far the two crystals would react in time, or whether this interface could be grown. Other faces, endings or oxygen contents can give very different values."], "caution": "Some of these results are doubtful; see the notes after them.", "substrate": {"formula": "MgIn2S4", "space_group": "Fd-3m", "lattice_lengths_A": [10.764, 10.764, 10.764], "face": "(100)", "cells_in_the_ending": 1, "outer_planes_before_relaxing": "InS₂, Mg at 1.4 Å, In₂S₄ at 2.8 Å (the cut goes through a plane of In₂S₄, and leaves it partly filled, with InS₂)", "on_the_relaxed_bare_face": "each element's outermost atom lies at a depth of 0.0 Å for S, 0.9 Å for In and 1.6 Å for Mg", "hse06_gap_eV": 2.73, "r2scan_rvv10_gap_without_spin_orbit_coupling_eV": 2.16, "spin_orbit_coupling_included": true, "bare_ionisation_energy_eV": 7.97, "bare_electron_affinity_eV": 5.24}, "film": {"formula": "SiO2", "space_group": "P4_12_12", "lattice_lengths_A": [4.954, 4.954, 6.855], "face": "(001)", "cells_in_the_ending": 1, "outer_planes_before_relaxing": "O, Si at 0.4 Å, O at 0.9 Å, O at 1.7 Å", "on_the_relaxed_bare_face": "each element's outermost atom lies at a depth of 0.0 Å for O and 1.4 Å for Si", "note": "The lattice lengths are the unstrained crystal's, and the bare levels the strained film's.", "hse06_gap_eV": 7.56, "r2scan_rvv10_gap_without_spin_orbit_coupling_eV": 6.27, "spin_orbit_coupling_included": false, "bare_ionisation_energy_eV": 10.73, "bare_electron_affinity_eV": 3.18}, "fit": "5 cells of SiO₂(001) on 2 of MgIn₂S₄(100), with [120] along [001], in 115.9 Å² and 263 atoms; the film is strained by −2.8% and −2.8% in the plane and +0.3% along its normal", "values": {"valence_offset_eV": null, "conduction_offset_eV": null, "work_of_separation_J_per_m2": null, "shortest_distance_across_A": null, "interface_dipole_eV": null, "alignment": null}, "standard_errors": {}, "definitions": {"valence_offset_eV": "The film's valence edge less the substrate's.", "conduction_offset_eV": "The film's conduction edge less the substrate's.", "work_of_separation_J_per_m2": "The energy to part the interface into two relaxed slabs, with the film still strained.", "shortest_distance_across_A": "The shortest distance between an atom of the substrate and one of the film.", "interface_dipole_eV": "How far joining raises the film's levels against the substrate's, from where a common vacuum level puts them."}, "search": ["MgIn₂S₄ ends, before relaxing and in one cell of its face, in InS₂, Mg at 1.4 Å, In₂S₄ at 2.8 Å (the cut goes through a plane of In₂S₄, and leaves it partly filled, with InS₂)", "SiO₂ ends, before relaxing and in one cell of its face, in O, Si at 0.4 Å, O at 0.9 Å, O at 1.7 Å", "SiO₂ is chiral, and the search may have laid it in either hand"], "other_endings": null, "bonding": null, "structure": {"cell_A": [[7.612, 7.612, 0.0], [-7.612, 7.612, 0.0], [0.0, 0.0, 51.84]], "symbols": "S In S Mg S S In In S S Mg S S In In S S Mg S S In In S S Mg S S In In S S Mg S S In In S S Mg S S In In S S Mg S In S S In S Mg S S In In S S Mg S S In In S S Mg S S In In S S Mg S S In In S S Mg S S In In S S Mg S S In In S S Mg S In S O Si O O Si O O Si O O Si O O Si O O Si O O Si O O Si O O Si O O Si O O Si O O Si O O Si O O Si O O Si O O Si O O Si O O Si O O Si O O Si O O Si O O Si O O Si O O Si O O Si O O Si O O Si O O Si O O Si O O Si O O Si O O Si O O Si O O Si O O Si O O Si O O Si O O Si O O Si O O Si O O Si O O Si O O Si O O Si O O Si O O Si O O Si O O Si O O Si O O Si O O Si O O Si O O Si O O Si O O Si O", "substrate_atoms": 98, "positions_from_the_learned_potential_A": [[-1.97, 8.13, 6.8], [-3.77, 9.38, 7.57], [2.02, 3.24, 7.25], [-1.04, 7.67, 8.94], [3.93, 5.58, 9.69], [-3.71, 9.56, 10.11], [1.96, 3.84, 9.69], [-1.96, 11.49, 10.3], [-0.1, 9.7, 10.05], [-0.02, 13.24, 9.94], [-3.77, 7.39, 11.35], [-1.71, 11.46, 12.78], [1.86, 3.84, 12.43], [0.11, 5.74, 12.63], [0.07, 1.94, 12.64], [-5.77, 7.64, 12.72], [-1.73, 7.59, 12.71], [3.81, 3.81, 13.99], [0.0, 1.8, 15.26], [0.0, 5.81, 15.26], [-1.9, 7.61, 15.33], [-5.71, 7.61, 15.33], [3.81, 5.81, 15.4], [-3.81, 9.41, 15.4], [-0.0, 11.42, 16.68], [-5.61, 7.61, 17.95], [-2.01, 7.61, 17.95], [-3.81, 9.51, 18.02], [3.81, 5.71, 18.02], [-2.01, 11.42, 18.1], [2.01, 3.81, 18.1], [0.0, 0.0, 19.37], [3.76, 5.57, 20.64], [-3.77, 9.57, 20.65], [1.86, 3.64, 20.72], [-1.94, 11.45, 20.68], [0.04, 9.67, 20.67], [-0.05, 13.23, 20.81], [3.96, 7.62, 21.96], [-1.8, 11.33, 23.27], [1.72, 3.73, 23.27], [0.14, 5.74, 23.12], [-0.14, 1.96, 23.58], [1.94, 7.7, 23.44], [-1.52, 7.57, 23.6], [-3.1, 11.05, 25.35], [2.87, 5.24, 25.78], [3.47, 7.68, 25.46], [-3.62, 8.75, 25.98], [5.64, 8.13, 6.8], [3.84, 9.38, 7.57], [2.02, 10.85, 7.25], [6.57, 7.67, 8.94], [-3.68, 5.58, 9.69], [3.9, 9.56, 10.11], [1.96, 11.46, 9.69], [-1.96, 3.88, 10.3], [-0.1, 2.09, 10.05], [-0.02, 5.63, 9.94], [3.84, 7.39, 11.35], [-1.71, 3.85, 12.78], [1.86, 11.46, 12.43], [0.11, 13.35, 12.63], [0.07, 9.55, 12.64], [1.84, 7.64, 12.72], [5.88, 7.59, 12.71], [-3.81, 3.81, 13.99], [0.0, 9.41, 15.26], [0.0, 13.42, 15.26], [5.71, 7.61, 15.33], [1.9, 7.61, 15.33], [-3.81, 5.81, 15.4], [3.81, 9.41, 15.4], [-0.0, 3.81, 16.68], [2.01, 7.61, 17.95], [5.61, 7.61, 17.95], [3.81, 9.51, 18.02], [-3.81, 5.71, 18.02], [-2.01, 3.81, 18.1], [2.01, 11.42, 18.1], [0.0, 7.61, 19.37], [-3.77, 5.65, 20.67], [3.79, 9.67, 20.64], [1.92, 11.52, 20.75], [-1.91, 3.8, 20.73], [-0.12, 1.93, 20.85], [0.04, 5.55, 20.61], [-3.61, 7.63, 22.19], [-1.78, 3.96, 23.36], [1.8, 11.45, 23.38], [-0.11, 13.26, 23.47], [0.05, 9.5, 23.19], [-5.92, 7.57, 23.3], [5.7, 7.57, 23.74], [-3.69, 4.52, 24.95], [0.41, 13.28, 26.06], [-5.82, 7.69, 25.8], [4.38, 10.01, 25.91], [-2.18, 9.7, 45.04], [1.34, 8.96, 44.27], [-0.29, 5.99, 44.13], [0.26, 8.38, 43.24], [-0.45, 6.98, 42.86], [-1.99, 7.25, 42.47], [0.24, 6.34, 41.54], [-2.92, 7.16, 41.15], [-1.66, 10.19, 40.75], [-2.27, 7.86, 39.86], [-1.56, 9.25, 39.44], [-0.03, 8.97, 39.03], [-2.26, 9.88, 38.14], [0.91, 9.06, 37.72], [-0.34, 6.03, 37.31], [0.29, 8.36, 36.42], [-0.42, 6.97, 36.0], [-1.95, 7.25, 35.59], [0.28, 6.34, 34.7], [-2.9, 7.16, 34.28], [-1.65, 10.19, 33.87], [-2.27, 7.86, 32.98], [-1.56, 9.25, 32.56], [-0.04, 8.94, 32.11], [-2.28, 9.77, 31.24], [0.92, 8.99, 30.8], [-0.41, 6.07, 30.23], [0.31, 8.35, 29.44], [-0.27, 6.95, 28.86], [-1.59, 7.23, 27.96], [0.66, 6.21, 27.77], [-2.99, 7.07, 27.21], [-1.5, 11.08, 26.33], [-3.71, 5.13, 45.04], [-0.18, 4.4, 44.27], [5.8, 9.03, 44.13], [-1.26, 3.81, 43.24], [-1.97, 2.41, 42.86], [4.1, 10.3, 42.47], [-1.28, 1.77, 41.54], [3.17, 10.21, 41.15], [-3.18, 5.62, 40.75], [3.82, 10.91, 39.86], [-3.08, 4.68, 39.44], [-1.55, 4.41, 39.03], [-3.79, 5.31, 38.14], [-0.61, 4.5, 37.72], [5.75, 9.07, 37.31], [-1.24, 3.79, 36.42], [-1.95, 2.4, 36.0], [4.13, 10.29, 35.59], [-1.24, 1.77, 34.7], [3.19, 10.2, 34.28], [-3.17, 5.63, 33.87], [3.82, 10.91, 32.98], [-3.08, 4.68, 32.56], [-1.53, 4.53, 32.19], [-3.78, 5.41, 31.29], [-0.64, 4.59, 30.85], [5.97, 9.1, 30.62], [-1.45, 3.88, 29.65], [-1.89, 2.38, 29.3], [4.17, 9.87, 28.94], [-0.97, 1.94, 28.05], [3.21, 9.66, 27.66], [-3.31, 5.82, 26.28], [0.86, 3.61, 45.04], [-3.22, 10.49, 44.27], [-4.86, 7.51, 44.13], [-4.31, 9.9, 43.24], [-5.02, 8.5, 42.86], [1.05, 1.16, 42.47], [-4.32, 7.86, 41.54], [0.12, 1.08, 41.15], [1.39, 4.1, 40.75], [0.78, 1.77, 39.86], [1.48, 3.16, 39.44], [-4.6, 10.49, 39.03], [0.78, 3.79, 38.14], [-3.65, 10.58, 37.72], [-4.9, 7.55, 37.31], [-4.28, 9.88, 36.42], [-4.99, 8.49, 36.0], [1.09, 1.16, 35.59], [-4.29, 7.86, 34.7], [0.14, 1.07, 34.28], [1.4, 4.1, 33.87], [0.78, 1.77, 32.98], [1.48, 3.16, 32.56], [-4.6, 10.6, 32.05], [0.73, 3.84, 31.27], [-3.59, 10.57, 30.78], [-5.29, 7.63, 30.56], [-4.25, 9.8, 29.51], [-4.93, 8.37, 29.17], [-6.17, 8.67, 28.14], [-4.06, 7.24, 28.42], [0.47, 2.18, 27.4], [1.09, 3.65, 27.65], [-0.66, 14.27, 45.04], [-4.75, 5.92, 44.27], [1.23, 10.55, 44.13], [1.78, 12.95, 43.24], [1.07, 11.55, 42.86], [-0.47, 11.82, 42.47], [1.77, 10.91, 41.54], [-1.4, 11.73, 41.15], [-0.14, 14.76, 40.75], [-0.74, 12.43, 39.86], [-0.04, 13.81, 39.44], [1.49, 13.54, 39.03], [-0.74, 14.45, 38.14], [-5.17, 6.02, 37.72], [1.19, 10.59, 37.31], [1.81, 12.92, 36.42], [1.1, 11.54, 36.0], [-0.43, 11.81, 35.59], [1.8, 10.91, 34.7], [-1.38, 11.72, 34.28], [-0.13, 14.76, 33.87], [-0.74, 12.43, 32.98], [-0.04, 13.81, 32.56], [1.48, 13.45, 32.2], [-0.75, 14.39, 31.25], [-5.21, 6.03, 30.88], [1.26, 10.53, 30.45], [1.89, 12.87, 29.56], [1.27, 11.45, 29.13], [-0.25, 11.7, 28.65], [2.03, 10.76, 27.88], [-1.03, 12.18, 27.34], [0.47, 1.76, 25.83], [2.38, 8.18, 45.04], [5.91, 7.44, 44.27], [4.28, 4.47, 44.13], [4.83, 6.86, 43.24], [4.11, 5.46, 42.86], [2.58, 5.73, 42.47], [4.81, 4.82, 41.54], [1.64, 5.64, 41.15], [2.91, 8.67, 40.75], [2.3, 6.34, 39.86], [3.01, 7.73, 39.44], [4.54, 7.45, 39.03], [2.3, 8.36, 38.14], [5.48, 7.54, 37.72], [4.23, 4.5, 37.31], [4.85, 6.83, 36.42], [4.14, 5.45, 36.0], [2.61, 5.72, 35.59], [-2.76, 12.43, 34.7], [1.67, 5.64, 34.28], [2.92, 8.67, 33.87], [2.3, 6.34, 32.98], [3.01, 7.73, 32.56], [4.59, 7.54, 32.31], [2.3, 8.27, 31.23], [5.51, 7.6, 30.99], [-3.01, 12.01, 30.34], [4.65, 6.99, 29.78], [4.37, 5.52, 29.2], [2.82, 5.29, 28.83], [5.33, 5.43, 27.9], [1.8, 5.1, 27.61], [2.73, 8.16, 27.37]], "relaxed_positions_A": [[-1.97, 8.13, 6.8], [-3.77, 9.38, 7.57], [2.02, 3.24, 7.25], [-1.04, 7.67, 8.94], [3.93, 5.58, 9.69], [-3.71, 9.56, 10.11], [1.96, 3.84, 9.69], [-1.96, 11.49, 10.3], [-0.1, 9.7, 10.05], [-0.02, 13.24, 9.94], [-3.77, 7.39, 11.35], [-1.71, 11.46, 12.78], [1.86, 3.84, 12.43], [0.11, 5.74, 12.63], [0.07, 1.94, 12.64], [-5.77, 7.64, 12.72], [-1.73, 7.59, 12.71], [3.81, 3.81, 13.99], [0.0, 1.8, 15.26], [0.0, 5.81, 15.26], [-1.9, 7.61, 15.33], [-5.71, 7.61, 15.33], [3.81, 5.81, 15.4], [-3.81, 9.41, 15.4], [0.0, 11.42, 16.68], [-5.61, 7.61, 17.95], [-2.01, 7.61, 17.95], [-3.81, 9.51, 18.02], [3.81, 5.71, 18.02], [-2.01, 11.42, 18.1], [2.01, 3.81, 18.1], [0.0, 0.0, 19.37], [3.76, 5.57, 20.64], [-3.77, 9.57, 20.65], [1.86, 3.65, 20.73], [-1.93, 11.45, 20.68], [0.04, 9.66, 20.7], [-0.04, 13.24, 20.82], [3.94, 7.62, 21.98], [-1.8, 11.34, 23.27], [1.71, 3.72, 23.28], [0.13, 5.74, 23.15], [-0.14, 1.96, 23.59], [1.93, 7.7, 23.47], [-1.54, 7.58, 23.64], [-3.07, 11.08, 25.35], [2.85, 5.25, 25.79], [3.51, 7.69, 25.48], [-3.62, 8.84, 26.09], [5.64, 8.13, 6.8], [3.84, 9.38, 7.57], [2.02, 10.85, 7.25], [6.57, 7.67, 8.94], [-3.68, 5.58, 9.69], [3.9, 9.56, 10.11], [1.96, 11.46, 9.69], [-1.96, 3.88, 10.3], [-0.1, 2.09, 10.05], [-0.02, 5.63, 9.94], [3.84, 7.39, 11.35], [-1.71, 3.85, 12.78], [1.86, 11.46, 12.43], [0.11, 13.35, 12.63], [0.07, 9.55, 12.64], [1.84, 7.64, 12.72], [5.88, 7.59, 12.71], [-3.81, 3.81, 13.99], [0.0, 9.41, 15.26], [0.0, 13.42, 15.26], [5.71, 7.61, 15.33], [1.9, 7.61, 15.33], [-3.81, 5.81, 15.4], [3.81, 9.41, 15.4], [0.0, 3.81, 16.68], [2.01, 7.61, 17.95], [5.61, 7.61, 17.95], [3.81, 9.51, 18.02], [-3.81, 5.71, 18.02], [-2.01, 3.81, 18.1], [2.01, 11.42, 18.1], [0.0, 7.61, 19.37], [-3.77, 5.65, 20.67], [3.79, 9.66, 20.64], [1.92, 11.51, 20.76], [-1.91, 3.8, 20.73], [-0.12, 1.93, 20.86], [0.04, 5.56, 20.64], [-3.59, 7.63, 22.18], [-1.79, 3.97, 23.38], [1.81, 11.45, 23.4], [-0.09, 13.26, 23.48], [0.04, 9.5, 23.22], [-5.89, 7.57, 23.33], [5.7, 7.57, 23.75], [-3.73, 4.53, 24.94], [0.39, 13.32, 26.09], [-5.76, 7.69, 25.81], [4.38, 10.03, 25.93], [-2.18, 9.68, 45.03], [1.35, 8.95, 44.27], [-0.28, 5.97, 44.12], [0.27, 8.36, 43.23], [-0.45, 6.96, 42.85], [-1.99, 7.23, 42.46], [0.25, 6.32, 41.53], [-2.92, 7.15, 41.14], [-1.65, 10.17, 40.74], [-2.26, 7.84, 39.85], [-1.56, 9.23, 39.43], [-0.02, 8.96, 39.02], [-2.26, 9.86, 38.13], [0.92, 9.04, 37.71], [-0.33, 6.01, 37.3], [0.29, 8.34, 36.41], [-0.42, 6.95, 35.99], [-1.95, 7.23, 35.58], [0.29, 6.32, 34.69], [-2.9, 7.14, 34.28], [-1.64, 10.17, 33.86], [-2.26, 7.84, 32.97], [-1.56, 9.23, 32.56], [-0.03, 8.92, 32.11], [-2.26, 9.77, 31.23], [0.92, 8.98, 30.8], [-0.39, 6.06, 30.24], [0.31, 8.34, 29.44], [-0.26, 6.94, 28.87], [-1.59, 7.2, 27.98], [0.65, 6.19, 27.77], [-3.01, 7.09, 27.22], [-1.45, 11.07, 26.31], [-3.7, 5.12, 45.03], [-0.18, 4.38, 44.27], [5.8, 9.01, 44.12], [-1.26, 3.79, 43.23], [-1.97, 2.4, 42.85], [4.1, 10.28, 42.46], [-1.27, 1.76, 41.53], [3.17, 10.19, 41.14], [-3.17, 5.61, 40.74], [3.83, 10.89, 39.85], [-3.08, 4.66, 39.43], [-1.55, 4.39, 39.02], [-3.78, 5.3, 38.13], [-0.6, 4.48, 37.71], [5.76, 9.05, 37.3], [-1.23, 3.77, 36.41], [-1.94, 2.39, 35.99], [4.14, 10.27, 35.58], [-1.24, 1.76, 34.69], [3.19, 10.18, 34.28], [-3.16, 5.61, 33.86], [3.83, 10.89, 32.97], [-3.08, 4.66, 32.56], [-1.52, 4.51, 32.19], [-3.77, 5.4, 31.28], [-0.63, 4.57, 30.84], [5.97, 9.09, 30.62], [-1.43, 3.87, 29.64], [-1.89, 2.37, 29.3], [4.16, 9.89, 28.96], [-0.99, 1.91, 28.05], [3.21, 9.66, 27.66], [-3.38, 5.88, 26.25], [0.86, 3.59, 45.03], [-3.22, 10.47, 44.27], [-4.85, 7.49, 44.12], [-4.3, 9.88, 43.23], [-5.01, 8.48, 42.85], [1.06, 1.14, 42.46], [-4.32, 7.84, 41.53], [0.13, 1.06, 41.14], [1.39, 4.08, 40.74], [0.78, 1.76, 39.85], [1.49, 3.14, 39.43], [-4.59, 10.48, 39.02], [0.79, 3.77, 38.13], [-3.65, 10.57, 37.71], [-4.9, 7.53, 37.3], [-4.28, 9.86, 36.41], [-4.99, 8.48, 35.99], [1.09, 1.14, 35.58], [-4.28, 7.85, 34.69], [0.15, 1.05, 34.28], [1.4, 4.09, 33.86], [0.78, 1.76, 32.97], [1.49, 3.14, 32.56], [-4.59, 10.58, 32.06], [0.74, 3.82, 31.26], [-3.58, 10.56, 30.79], [-5.28, 7.62, 30.58], [-4.25, 9.79, 29.52], [-4.94, 8.36, 29.19], [-6.19, 8.66, 28.17], [-4.06, 7.23, 28.44], [0.47, 2.15, 27.41], [1.08, 3.63, 27.66], [-0.66, 14.25, 45.03], [-4.74, 5.9, 44.27], [1.24, 10.54, 44.12], [1.79, 12.93, 43.23], [1.08, 11.53, 42.85], [-0.46, 11.8, 42.46], [1.77, 10.89, 41.53], [-1.39, 11.71, 41.14], [-0.13, 14.74, 40.74], [-0.74, 12.41, 39.85], [-0.03, 13.8, 39.43], [1.5, 13.52, 39.02], [-0.74, 14.43, 38.13], [-5.17, 6.0, 37.71], [1.19, 10.58, 37.3], [1.81, 12.9, 36.41], [1.1, 11.52, 35.99], [-0.43, 11.8, 35.58], [1.81, 10.89, 34.69], [-1.37, 11.71, 34.28], [-0.12, 14.74, 33.86], [-0.74, 12.41, 32.97], [-0.03, 13.8, 32.56], [1.49, 13.43, 32.2], [-0.74, 14.38, 31.24], [-5.21, 6.02, 30.89], [1.26, 10.52, 30.46], [1.88, 12.86, 29.57], [1.26, 11.44, 29.14], [-0.26, 11.7, 28.67], [2.02, 10.75, 27.89], [-1.02, 12.17, 27.34], [0.49, 1.74, 25.84], [2.39, 8.16, 45.03], [5.91, 7.42, 44.27], [4.28, 4.45, 44.12], [4.83, 6.84, 43.23], [4.12, 5.44, 42.85], [2.58, 5.71, 42.46], [4.82, 4.8, 41.53], [1.65, 5.62, 41.14], [2.91, 8.65, 40.74], [2.31, 6.32, 39.85], [3.01, 7.71, 39.43], [4.54, 7.43, 39.02], [2.31, 8.34, 38.13], [5.49, 7.52, 37.71], [4.24, 4.49, 37.3], [4.86, 6.82, 36.41], [4.15, 5.43, 35.99], [2.62, 5.71, 35.58], [-2.76, 12.41, 34.69], [1.67, 5.62, 34.28], [2.92, 8.65, 33.86], [2.31, 6.32, 32.97], [3.01, 7.71, 32.56], [4.59, 7.51, 32.29], [2.31, 8.26, 31.22], [5.51, 7.59, 30.98], [-3.02, 12.02, 30.36], [4.67, 6.98, 29.75], [4.36, 5.51, 29.19], [2.81, 5.29, 28.83], [5.3, 5.38, 27.88], [1.79, 5.08, 27.61], [2.75, 8.15, 27.38]], "largest_force_eV_per_A": 0.064}, "notes_on_the_results": {"warnings": ["MgIn₂S₄'s bare levels, and so the dipole, are those of its partly filled plane, and may be far from a real surface's. So may the line-up, where the crystals hardly bond.", "Alone, the slab of SiO₂ has states deep in its gap, as a face that isn't fully reconstructed does. Its bare levels, the dipole and the work may therefore be far from a real surface's, and so may the line-up where the crystals hardly bond.", "The joined cell has rearranged, moving an atom of S in MgIn₂S₄ by 2.9 Å and an atom of O in SiO₂ by 2.6 Å, and another search could end elsewhere.", "Alone, the slab of MgIn₂S₄ has rearranged, moving an atom of S by 3.7 Å. Its bare levels are that slab's, and the work is measured against it.", "Alone, the slab of SiO₂ has rearranged, moving an atom of O by 2.7 Å. Its bare levels are that slab's, and the work is measured against it.", "The joined cell is the search's own, and wasn't started again from the lower bare film, so it may not be the lowest. A lower one would have a higher work, and could have another line-up and dipole.", "The comparison with measurements had each search's own bare slabs and joined cell, so it doesn't test a work that is found this way."], "why_null": "Values of work_of_separation_J_per_m2, valence_offset_eV, conduction_offset_eV, shortest_distance_across_A, interface_dipole_eV, alignment, other_endings and bonding that aren't known to be sound are left out."}, "run_times": ["structure search with the learned potential PET-MAD and D3 (263 atoms): 1,724 s on 16 vCPUs (AMD EPYC).", "r²SCAN+rVV10 potentials and edges of a bulk crystal in our DFT code, 2 runs (12 to 14 atoms): 4 to 9 s each on 16 vCPUs (AMD EPYC).", "HSE06 band edges of a bulk crystal in our DFT code, 2 runs (12 to 14 atoms): 8 to 21 s each on 16 vCPUs (AMD EPYC, Intel Xeon).", "r²SCAN+rVV10 relaxation of a slab in our DFT code, 5 runs (98 to 263 atoms): 162 to 1,402 s each on 16 vCPUs (Intel Xeon).", "r²SCAN+rVV10 single point of a slab in our DFT code, 5 runs (98 to 263 atoms): 54 to 221 s each on 16 vCPUs (Intel Xeon).", "r²SCAN+rVV10 relaxation of the film that starts from the table's slab in our DFT code (165 atoms): 197 s on 16 vCPUs (Intel Xeon).", "r²SCAN+rVV10 single point of the film that starts from the table's slab in our DFT code (165 atoms): 141 s on 16 vCPUs (Intel Xeon).", "HSE06 band edges of MgIn₂S₄, at listed points and over the zone, in our DFT code (14 atoms): 29 s on 16 vCPUs (Intel Xeon).", "HSE06 band edges of SiO₂, at listed points and over the zone, in our DFT code (12 atoms): 13 s on 16 vCPUs (AMD EPYC)."]}